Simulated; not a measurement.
{"property": "nucleation of a metal on a surface: a small cluster, flat against heaped", "metal": "Rh", "atoms": 4, "substrate": "a free monolayer of MoS₂, with one top S in 16 missing", "series": ["Rh clusters on a free monolayer of MoS₂, with one top S in 16 missing, by the number of atoms", "Clusters of 4 atoms on a free monolayer of MoS₂, with one top S in 16 missing, by the metal", "Clusters of 4 Rh atoms, by the substrate"], "slab": "The sheet has the bulk crystal's lattice, and one atom is held so that it can't drift. Its cell has 47 atoms.", "method": "Plane-wave PAW DFT, with a dipole correction, a 2×2 k-mesh and 0.03 eV of Gaussian smearing, from which the energies are extrapolated to none. r²SCAN+rVV10 (cutoff 450 eV) chose the structures. PBEsol (420 eV) and rev-vdW-DF2 (420 eV) relaxed those again wherever they give a value, with no wider search. All are on r²SCAN+rVV10's lattice. HSE06+D3(BJ) (420 eV) gives single points on r²SCAN+rVV10's structures. In the DFT code each final energy had a search for lower electronic states with collinear spins, which doesn't try every magnetic order. There is no spin–orbit, zero-point or thermal term, and no vibrations were calculated. The free atom is in each method's lowest state, which needn't be the real atom's.", "search": "The learned potentials PET-MAD-S v1.6.0 and PET-OMat-S v1.0.0 (with D3) and a third one relaxed 450 random, grown and altered starts, and any that split or came within 4.3 Å of its periodic image was dropped. r²SCAN+rVV10 at 450 eV on a 1×1 k-mesh shifted off Γ began to relax 22 of their low structures, and went on with 6, of which 4 had the full settings. A potential also chose some of the relaxations' steps, but every structure here ends on DFT's own forces (at most 0.06 eV/Å, or 0.08 in the other relaxed methods).", "definitions": "A cluster is heaped if an atom sits on top of others, or stands over 1.2 Å above one and clearly further from the slab, so an upright one counts. Any other is called flat, and can be tilted, puckered or even three-dimensional. Either may be a saddle. One under which a bond of the slab has parted counts apart, as reacted. Reactions, alloying and defects weren't searched for. But for their difference, the energies are of the lower of flat and heaped, and a positive binding is a gain.", "known_errors": "This method missed our own marks against measurements. In r²SCAN+rVV10, dimers' binding on metals had a median error of 47% (0.09 eV; always guessing the measured median gives 34%), too strong in 6 of 14, with the right sign in 10 of 11 changes over 0.1 eV. Lone atoms' binding, nearly all on metals, had a median error of 26% (0.53 eV; always guessing the measured median gives 15%), too strong in 21 of 26, with the right sign in 48 of 62 changes over 0.1 eV. Whether the flat cluster of six is the lower gave the observed wetting in 50 of 59 pairs, and wrongly said 'wets' in 9 and 'does not wet' in 0, while guessing that metals alone are wetted gets 50. No nitride, silica or passivated face was among these. A search of twice the effort from another seed, on 25 random pairs of this sort, ended over 0.1 eV lower for 8 of 129 structures and as much higher for 1 (by at most 1.2 eV, or 11% of that one's binding against free atoms). It found 6 forms that the first hadn't, and missed 3. With a denser mesh (and a metal one layer thicker) or a wider sheet, the binding per atom of 12 clusters of four against free atoms moved by at most 0.09 eV (2%). Heaped less flat moved by at most 0.11 eV (10% of its mean size), but for one case whose new search missed the lowest heap, by 2.0 eV.", "doubts": ["The lone adatom sits in the cell's one vacancy, so a binding against lone adatoms or smaller clusters sets one cluster on one vacancy against parts that each have their own. It's far weaker than the binding of an atom that arrives over the perfect sheet, and a negative value doesn't mean that the atoms repel.", "Some of these results are doubtful; see the notes after them."], "energies_eV": {"heaped less flat, for the whole cluster (positive if flat is lower)": {"r²SCAN+rVV10": 0.15, "PBEsol": 0.36, "rev-vdW-DF2": -0.02, "HSE06+D3(BJ)": 0.41}, "binding per atom, against lone adatoms": {"r²SCAN+rVV10": -0.6, "PBEsol": -0.33, "rev-vdW-DF2": -0.49, "HSE06+D3(BJ)": -0.9}, "binding of the last atom, against a lone adatom": {"r²SCAN+rVV10": -1.02, "PBEsol": -0.69, "rev-vdW-DF2": -0.9}, "energy per atom over the bulk metal": {"r²SCAN+rVV10": 1.66, "PBEsol": 1.56, "rev-vdW-DF2": 1.62}, "binding per atom, against free atoms": {"r²SCAN+rVV10": 4.13, "PBEsol": 5.11, "rev-vdW-DF2": 4.49, "HSE06+D3(BJ)": 3.75}, "binding against two clusters, of 2 and 2 atoms": {"r²SCAN+rVV10": 0.05, "PBEsol": 0.2, "rev-vdW-DF2": 0.0, "HSE06+D3(BJ)": -0.24}}, "agreement_on_the_sign": {"heaped less flat, for the whole cluster (positive if flat is lower)": "too close to tell, as a value is within 0.05 eV of zero", "binding per atom, against lone adatoms": "all 4 methods agree"}, "reacted_over_the_lowest_intact_in_r²SCAN+rVV10_eV": -0.92, "structures_in_r²SCAN+rVV10": {"surface_cell_ang": [[12.69, 0.0], [-6.35, 10.99]], "flat": {"shape": "planar", "raised_atoms": 0, "distances_between_neighbours_ang": [2.47, 2.47, 2.55, 2.86, 2.86], "each_atom's_nearest_in_the_slab_ang": ["S 2.35, S 2.35, Mo 2.51", "S 2.23, S 2.36", "S 2.23, S 2.36", "S 2.19, S 2.19, S 2.39"], "heights_over_the_clean_slab's_highest_atom_but_H_ang": [0.77, 1.08, 1.08, 1.16], "largest_move_of_a_slab_atom_but_H_ang": 0.22, "bader_charge_e": 0.29, "atoms'_Hirshfeld_moments_muB": [0.1, 0.4, 0.4, 0.5], "moment_of_the_cell_muB": 2.0, "highest_filled_and_lowest_empty_level_on_the_mesh_from_the_vacuum_eV": [-4.99, -4.69], "binding_within_the_cluster_lifted_off_and_frozen_eV": 7.65, "binding_of_that_frozen_cluster_to_the_slab_eV": 8.87, "distance_to_its_periodic_image_ang": 9.0, "atoms_from_its_middle_ang": ["Rh 0.00 -2.21 -0.25", "Rh -1.28 -0.12 0.05", "Rh 1.28 -0.12 0.05", "Rh 0.00 2.44 0.14"], "nearest_slab_atoms_ang": ["S 1.72 1.78 -1.03", "S -1.72 1.78 -1.03", "S 1.62 -3.71 -1.07", "S -1.62 -3.71 -1.07", "S -3.16 -1.00 -1.05", "S 3.16 -1.00 -1.05", "S 0.00 4.52 -1.03", "Mo 0.00 -2.84 -2.69", "Mo 1.59 -0.06 -2.62", "Mo -1.59 -0.06 -2.62", "Mo 0.00 2.67 -2.62"]}, "heaped": {"shape": "three-dimensional", "raised_atoms": 1, "distances_between_neighbours_ang": [2.46, 2.46, 2.5, 2.56, 2.56, 2.56], "each_atom's_nearest_in_the_slab_ang": ["S 2.30, S 2.30", "S 2.30, S 2.31", "S 2.30, S 2.31", "S 4.39"], "heights_over_the_clean_slab's_highest_atom_but_H_ang": [1.07, 1.08, 1.08, 3.06], "largest_move_of_a_slab_atom_but_H_ang": 0.1, "bader_charge_e": 0.23, "atoms'_Hirshfeld_moments_muB": [0.5, 0.4, 0.4, 1.8], "moment_of_the_cell_muB": 4.0, "highest_filled_and_lowest_empty_level_on_the_mesh_from_the_vacuum_eV": [-5.13, -4.75], "binding_within_the_cluster_lifted_off_and_frozen_eV": 9.24, "binding_of_that_frozen_cluster_to_the_slab_eV": 7.14, "distance_to_its_periodic_image_ang": 10.1, "atoms_from_its_middle_ang": ["Rh -1.29 0.74 -0.50", "Rh -0.01 -1.48 -0.49", "Rh 1.27 0.75 -0.49", "Rh 0.03 -0.01 1.49"], "nearest_slab_atoms_ang": ["S -3.16 -0.02 -1.59", "S -1.56 2.75 -1.59", "S -1.60 -2.73 -1.59", "S 1.56 2.75 -1.59", "S 1.58 -2.72 -1.60", "S 3.15 -0.01 -1.60", "Mo -1.58 0.91 -3.18", "Mo -0.02 -1.84 -3.19", "Mo 1.58 0.93 -3.19"]}, "reacted": {"shape": "planar", "distances_between_neighbours_ang": [2.56, 2.56, 2.62, 2.89], "each_atom's_nearest_in_the_slab_ang": ["S 2.18, S 2.31, S 2.38", "S 2.45, Mo 2.57, S 2.63, Mo 2.76, Mo 2.81", "S 2.18, S 2.31, S 2.38", "S 2.45, Mo 2.58, S 2.64, Mo 2.75, Mo 2.81"], "heights_over_the_clean_slab's_highest_atom_but_H_ang": [1.26, 0.22, 1.26, 0.22], "slab_bonds_parted": {"Mo–S": 3}, "largest_move_of_a_slab_atom_but_H_ang": 2.71, "bader_charge_e": 0.45, "atoms'_Hirshfeld_moments_muB": [0.8, 0.8, 0.8, 0.8], "moment_of_the_cell_muB": 4.0, "highest_filled_and_lowest_empty_level_on_the_mesh_from_the_vacuum_eV": [-5.28, -4.91], "distance_to_its_periodic_image_ang": 9.4, "atoms_from_its_middle_ang": ["Rh 0.29 1.84 0.52", "Rh -1.67 0.55 -0.52", "Rh 1.73 -0.67 0.52", "Rh -0.35 -1.72 -0.52"], "nearest_slab_atoms_ang": ["S 1.75 1.01 -0.88", "S 3.28 -1.78 -0.78", "S 0.09 3.73 -0.78", "S -0.42 -0.24 1.44", "Mo -1.52 -0.88 -2.65", "S -2.96 -1.70 -0.94", "Mo 0.08 -3.59 -2.49", "Mo -3.07 1.86 -2.49", "Mo 1.60 -0.90 -2.36", "Mo 0.02 1.84 -2.36", "S -1.47 -4.44 -0.89", "S -4.58 0.95 -0.89"]}}, "states_in_HSE06+D3(BJ)": {"flat": {"moment_of_the_cell_muB": 2.0, "highest_filled_and_lowest_empty_level_on_the_mesh_from_the_vacuum_eV": [-5.16, -4.39]}, "heaped": {"moment_of_the_cell_muB": 4.0, "highest_filled_and_lowest_empty_level_on_the_mesh_from_the_vacuum_eV": [-5.36, -4.33]}, "clean slab": {"band_edges_from_the_vacuum_on_a_3x3_mesh_through_Gamma_eV": [-6.25, -4.62]}, "D3's_part_of_heaped_less_flat_which_can_jump_with_coordination_eV": 0.31}, "lone_adatom": {"binding_against_the_free_atom_eV": {"r²SCAN+rVV10": 4.73, "PBEsol": 5.44, "rev-vdW-DF2": 4.98, "HSE06+D3(BJ)": 4.64}, "in_r²SCAN+rVV10": {"each_atom's_nearest_in_the_slab_ang": ["Mo 2.55, Mo 2.65, Mo 2.65"], "heights_over_the_clean_slab's_highest_atom_but_H_ang": [0.25], "largest_move_of_a_slab_atom_but_H_ang": 0.09, "bader_charge_e": -0.09, "atoms'_Hirshfeld_moments_muB": [0.8], "moment_of_the_cell_muB": 1.0, "highest_filled_and_lowest_empty_level_on_the_mesh_from_the_vacuum_eV": [-5.55, -5.01]}}, "free_atom's_unpaired_electrons": {"r²SCAN+rVV10": 3.0, "PBEsol": 3.0, "rev-vdW-DF2": 3.0, "HSE06+D3(BJ)": 3.0}, "bulk_metal_cohesive_energy_eV": {"r²SCAN+rVV10": 5.79, "PBEsol": 6.68, "rev-vdW-DF2": 6.11}, "clean_slab_in_r²SCAN+rVV10": {"band_edges_from_the_vacuum_on_a_3x3_mesh_through_Gamma_eV": [-6.02, -4.85]}, "other_runs": "Those of the lone adatom, the clean slab and the other references are in this pair's record of two atoms, and each smaller cluster's in its own.", "notes_on_the_results": {"doubts": ["With 4 Rh a reacted structure lies lower in r²SCAN+rVV10, so the intact ones that the energies use are only metastable."]}, "run_times": ["relaxations with a learned potential, and not DFT, 5 runs (51 atoms): 1 to 25 s each on one shared H100.", "search for a cluster's structures on the learned potential PET-MAD-S v1.6.0 (51 atoms): 323 s on 8 vCPUs (AMD EPYC).", "search for a cluster's structures on the learned potential PET-OMat-S v1.0.0 (51 atoms): 171 s on 8 vCPUs (Intel Xeon).", "r²SCAN+rVV10 points of a first look at a cluster, in the DFT code, 13 runs (51 atoms): 102 to 298 s each on 8 vCPUs (AMD EPYC, Intel Xeon).", "r²SCAN+rVV10 points of a first look at a cluster (first steps chosen on PET-MAD-S v1.6.0, corrected to them), in the DFT code, 4 runs (51 atoms): 107 to 408 s each on 8 vCPUs (AMD EPYC, Intel Xeon).", "r²SCAN+rVV10 points of a first look at a cluster (first steps chosen on PET-OMat-S v1.0.0, corrected to them), in the DFT code, 5 runs (51 atoms): 95 to 371 s each on 8 vCPUs (AMD EPYC, Intel Xeon).", "r²SCAN+rVV10 points that relax a cluster (first steps chosen on PET-MAD-S v1.6.0, corrected to them), in the DFT code, 3 runs (51 atoms): 68 to 113 s each on 8 vCPUs (AMD EPYC, Intel Xeon).", "r²SCAN+rVV10 points that relax a cluster, in the DFT code, 2 runs (51 atoms): 35 to 64 s each on 8 vCPUs (AMD EPYC).", "r²SCAN+rVV10 points that relax a cluster (first steps chosen on PET-OMat-S v1.0.0, corrected to them), in the DFT code (51 atoms): 185 s on 8 vCPUs (AMD EPYC).", "r²SCAN+rVV10 points that relax a cluster, with the search for lower states (first steps chosen on PET-MAD-S v1.6.0, corrected to them), in the DFT code, 2 runs (51 atoms): 193 to 264 s each on 16 vCPUs (AMD EPYC).", "r²SCAN+rVV10 points that relax a cluster, with the search for lower states, in the DFT code, 2 runs (51 atoms): 632 to 651 s each on 16 vCPUs (Intel Xeon).", "PBEsol points that relax a cluster, with the search for lower states (first steps chosen on PET-MAD-S v1.6.0, corrected to them), in the DFT code (51 atoms): 144 s on 16 vCPUs (AMD EPYC).", "rev-vdW-DF2 points that relax a cluster, with the search for lower states (first steps chosen on PET-MAD-S v1.6.0, corrected to them), in the DFT code (51 atoms): 301 s on 16 vCPUs (AMD EPYC).", "HSE06+D3(BJ) single point of a cluster on its slab, with the search for lower states, in the DFT code, 2 runs (51 atoms): 81 to 110 s each on one H200.", "r²SCAN+rVV10 single points of a cluster lifted off its slab, with the search for lower states, in the DFT code, 2 runs (4 atoms): 191 to 239 s each on 8 vCPUs (AMD EPYC).", "PBEsol points that relax a cluster, with the search for lower states, in the DFT code (51 atoms): 599 s on 16 vCPUs (Intel Xeon).", "rev-vdW-DF2 points that relax a cluster, with the search for lower states, in the DFT code (51 atoms): 474 s on 16 vCPUs (AMD EPYC)."]}